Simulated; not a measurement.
{"series": "Substitutional Cr at the 1/2⟨110⟩ 60° dislocation in fcc elements", "what_changes": "the host", "about": "These values are gathered from the members' own records, and the series may have further members that aren't given here. A pair of members is compared in the methods that have both. The methods disagree on it if two put it in opposite orders, each by more than any stated margin, and it's otherwise too close to tell if one is within that margin. Signs are counted likewise. A percentage is null where the mean size is within the margin. Agreement between methods doesn't show that they're right.", "quantities": [{"quantity": "the binding energy at the best place found, in eV (positive for attraction)", "methods_and_checks": ["Plane-wave PAW DFT, on periodic arrays of dislocations 1 to 4 nm apart. PBEsol relaxed the structures, or RPBE those of Fe, Co and Ni, and the other methods are single points. This kind of calculation narrowly missed its check against measurements. r²SCAN gave 9 of 13 bindings within a factor of 1.5 (median error 18%), while H in Al, N in Fe, O in Ta and Ag in Al were 36 to 70% too weak. Differences between like cases had 13 of 16 signs right, but a median error of 53%, where 50% was allowed. That covers only the hosts Al, Fe, Ni, Cu, Ag, Ta and W."], "members": [{"member": "Al", "note": "Its record lists doubts.", "PBEsol": 0.15, "r²SCAN": 0.04, "RPBE": 0.1}, {"member": "Cu", "PBEsol": 0.14, "r²SCAN": 0.2, "RPBE": 0.14}, {"member": "Rh", "PBEsol": 0.2, "r²SCAN": 0.11, "RPBE": 0.13}, {"member": "Ir", "PBEsol": 0.3}, {"member": "Pt", "PBEsol": 0.03, "r²SCAN": 0.0, "RPBE": 0.02}, {"member": "Au", "note": "Its record lists doubts.", "PBEsol": 0.01, "r²SCAN": 0.0, "RPBE": 0.0}]}]}